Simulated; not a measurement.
{"series": "Adsorption of N2O on monoclinic HfO₂(001)", "what_changes": "how the surface is ended", "about": "These values are gathered from the members' own records, and the series may have further members that aren't given here. A pair of members is compared in the methods that have both. The methods disagree on it if two put it in opposite orders, each by more than any stated margin, and it's otherwise too close to tell if one is within that margin. Signs are counted likewise. A percentage is null where the mean size is within the margin. Agreement between methods doesn't show that they're right.", "quantities": [{"quantity": "adsorption energy, in eV", "methods_and_checks": ["Plane-wave PAW DFT, with one adsorbate in a periodic slab's cell. A learned potential proposed the poses, r²SCAN+rVV10 relaxed the best, and the other functionals took its lowest structure, which they relaxed again on metals and left as it was elsewhere, so another form may be lower in them. Each value is for the lowest structure found in which the adsorbate stays whole, counted from the clean slab and the free adsorbate, and is negative for binding. A member that reacted in every start, or in effect in its lowest structure, is missing. Reactions weren't searched for and no barrier was calculated, so a member with no remark on a lower product may be only metastable too. Members can also differ in their cell, as each one's coverage shows, and unlike surfaces in their slab's thickness and in how fully they're ended."], "members": [{"member": "bare monoclinic HfO₂(001)", "note": "0.9 per nm²; O bonded to the surface's Hf at 2.19 Å; counted from a metastable form of the clean slab", "r²SCAN+rVV10": -0.76, "rev-vdW-DF2": -0.47, "RPBE-D3": 0.06, "HSE06-D3": -0.71, "ωB97M-V": -0.85}, {"member": "fluorinated monoclinic HfO₂(001), with 7.6 bridging F per nm²", "note": "0.9 per nm²; O bonded to the surface's Hf at 2.46 Å; counted from a metastable form of the clean slab; its class is unchecked against measurements", "r²SCAN+rVV10": -0.59, "rev-vdW-DF2": -0.43, "RPBE-D3": -0.3, "HSE06-D3": -0.52, "ωB97M-V": -0.66}, {"member": "aminated monoclinic HfO₂(001), with 3.8 bridging NH₂ and 3.8 bridging OH per nm²", "note": "0.9 per nm²; O bonded to the surface's Hf at 2.78 Å, hydrogen-bonded; counted from a metastable form of the clean slab; its class is unchecked against measurements", "r²SCAN+rVV10": -0.39, "rev-vdW-DF2": -0.26, "RPBE-D3": -0.22, "HSE06-D3": -0.34, "ωB97M-V": -0.42}, {"member": "hydroxylated monoclinic HfO₂(001), with 7.6 bridging OH per nm²", "note": "0.9 per nm²; O bonded to the surface's Hf at 2.59 Å; its class is unchecked against measurements", "r²SCAN+rVV10": -0.41, "rev-vdW-DF2": -0.27, "RPBE-D3": -0.15, "HSE06-D3": -0.34, "ωB97M-V": -0.45}], "agreement": {"margin": 0.05, "all methods": {"on_each_member's_sign": {"agree": 3, "disagree": 1}, "on_each_pair's_order": {"agree": 2, "disagree": 3, "too_close_to_tell": 1}}, "rev-vdW-DF2 against r²SCAN+rVV10": {"on_each_member's_sign": {"agree": 4, "disagree": 0}, "on_each_pair's_order": {"agree": 4, "disagree": 0, "too_close_to_tell": 2}, "mean_difference": 0.18, "mean_absolute_difference_as_percent_of_the_mean_size": 33.5, "mean_absolute_difference_in_changes_between_members_as_percent_of_their_mean_size": 38.8}, "RPBE-D3 against r²SCAN+rVV10": {"on_each_member's_sign": {"agree": 3, "disagree": 1}, "on_each_pair's_order": {"agree": 2, "disagree": 3, "too_close_to_tell": 1}, "mean_difference": 0.385, "mean_absolute_difference_as_percent_of_the_mean_size": 71.6, "mean_absolute_difference_in_changes_between_members_as_percent_of_their_mean_size": 153.5}, "HSE06-D3 against r²SCAN+rVV10": {"on_each_member's_sign": {"agree": 4, "disagree": 0}, "on_each_pair's_order": {"agree": 5, "disagree": 0, "too_close_to_tell": 1}, "mean_difference": 0.06, "mean_absolute_difference_as_percent_of_the_mean_size": 11.2, "mean_absolute_difference_in_changes_between_members_as_percent_of_their_mean_size": 6.2}, "ωB97M-V against r²SCAN+rVV10": {"on_each_member's_sign": {"agree": 4, "disagree": 0}, "on_each_pair's_order": {"agree": 5, "disagree": 0, "too_close_to_tell": 1}, "mean_difference": -0.0575, "mean_absolute_difference_as_percent_of_the_mean_size": 10.7, "mean_absolute_difference_in_changes_between_members_as_percent_of_their_mean_size": 16.3}}}]}